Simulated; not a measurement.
{"series": "Adsorption of light diatomic gases on TiN(111), with a full layer of NH in the places of the next N", "what_changes": "the molecule", "about": "These values are gathered from the members' own records, and the series may have further members that aren't given here. A pair of members is compared in the methods that have both. The methods disagree on it if two put it in opposite orders, each by more than any stated margin, and it's otherwise too close to tell if one is within that margin. Signs are counted likewise. A percentage is null where the mean size is within the margin. Agreement between methods doesn't show that they're right.", "quantities": [{"quantity": "adsorption energy, in eV", "methods_and_checks": ["Plane-wave PAW DFT, with one adsorbate in a periodic slab's cell. A learned potential proposed the poses, r²SCAN+rVV10 relaxed the best, and the other functionals took its lowest structure, which they relaxed again on metals and left as it was elsewhere, so another form may be lower in them. Each value is for the lowest structure found in which the adsorbate stays whole, counted from the clean slab and the free adsorbate, and is negative for binding. A member that reacted in every start, or in effect in its lowest structure, is missing. Reactions weren't searched for and no barrier was calculated, so a member with no remark on a lower product may be only metastable too. Members can also differ in their cell, as each one's coverage shows, and unlike surfaces in their slab's thickness and in how fully they're ended."], "members": [{"member": "H2", "note": "1.1 per nm²; no bond to the surface; its class is unchecked against measurements", "r²SCAN+rVV10": -0.06, "rev-vdW-DF2": -0.06, "vdW-DF2": -0.07}, {"member": "N2", "note": "1.1 per nm²; no bond to the surface; its class is unchecked against measurements", "r²SCAN+rVV10": -0.12, "rev-vdW-DF2": -0.1, "vdW-DF2": -0.13}, {"member": "CO", "note": "1.1 per nm²; C bonded to the surface's N at 1.21 Å, with 1 N–H bond of the slab opened; its class is unchecked against measurements", "r²SCAN+rVV10": -0.57, "rev-vdW-DF2": -0.68, "vdW-DF2": -0.11, "RPBE": -0.24}, {"member": "NO", "note": "1.1 per nm²; N bonded to the surface's Ti at 1.91 Å, with 3 Ti–N bonds of the slab opened; its class is unchecked against measurements", "r²SCAN+rVV10": -0.45, "rev-vdW-DF2": -0.13, "vdW-DF2": -0.81, "RPBE": -0.1}, {"member": "O2", "note": "1.1 per nm²; O bonded to the surface's Ti at 1.84 Å, with 3 Ti–N bonds of the slab opened; its class is unchecked against measurements", "r²SCAN+rVV10": -1.85, "rev-vdW-DF2": -1.66, "vdW-DF2": -2.55, "RPBE": -1.55}], "agreement": {"margin": 0.05, "all methods": {"on_each_member's_sign": {"agree": 5, "disagree": 0}, "on_each_pair's_order": {"agree": 5, "disagree": 1, "too_close_to_tell": 4}}, "rev-vdW-DF2 against r²SCAN+rVV10": {"on_each_member's_sign": {"agree": 5, "disagree": 0}, "on_each_pair's_order": {"agree": 8, "disagree": 0, "too_close_to_tell": 2}, "mean_difference": 0.084, "mean_absolute_difference_as_percent_of_the_mean_size": 21.0, "mean_absolute_difference_in_changes_between_members_as_percent_of_their_mean_size": 26.1}, "vdW-DF2 against r²SCAN+rVV10": {"on_each_member's_sign": {"agree": 5, "disagree": 0}, "on_each_pair's_order": {"agree": 7, "disagree": 1, "too_close_to_tell": 2}, "mean_difference": -0.124, "mean_absolute_difference_as_percent_of_the_mean_size": 50.5, "mean_absolute_difference_in_changes_between_members_as_percent_of_their_mean_size": 66.3}, "RPBE against r²SCAN+rVV10": {"on_each_member's_sign": {"agree": 3, "disagree": 0}, "on_each_pair's_order": {"agree": 3, "disagree": 0}, "mean_difference": 0.327, "mean_absolute_difference_as_percent_of_the_mean_size": 34.1, "mean_absolute_difference_in_changes_between_members_as_percent_of_their_mean_size": 3.6}}}]}